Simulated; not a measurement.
{"formula": "Ni5Sn3", "space_group": "C2/c", "property": "plasma frequency and Fermi velocity", "method": {"name": "r²SCAN", "program": "The DFT code and BoltzTraP2 26.3.1", "known_error": "In our tests on 28 metals, its plasma frequencies missed the measured ones by 13% in the median and were mostly too high, most of all in the magnets Fe and FeSn, at 1.7 and 2.6 times the measured."}, "notes": ["BoltzTraP2 interpolated the bands from 5097 irreducible k-points. The sums over the Fermi surface are at 300 K, without spin–orbit coupling. The plasma frequency is Drude's, unscreened. All electrons are taken to have one mean free path λ, which isn't calculated. Correlations that make electrons heavier are left out."], "structure": {"cell": {"a": 11.14, "b": 7.124, "c": 6.656, "beta": 119.89}, "sites": [["Ni", "4c", 0.25, 0.25, 0], ["Ni", "8f", 0.0826, 0.2418, 0.1642], ["Ni", "8f", 0.1718, 0.0858, 0.5887], ["Sn", "4e", 0, 0.8942, 0.25], ["Sn", "8f", 0.148, 0.4327, 0.5504]], "relaxed_in": "r²SCAN", "starting_structure": "a guess, made by putting other elements into another crystal's structure, and relaxing or resizing it with learned potentials"}, "values": {"plasma_frequency_eV": 3.66, "rms_fermi_velocity_1e5_m_per_s": 3.47, "resistivity_times_mean_free_path_1e-16_ohm_m2": 13.9, "lowest_plasma_frequency_eV": 3.16, "highest_plasma_frequency_eV": 3.92, "resistivity_times_mean_free_path_along_best_axis_1e-16_ohm_m2": 12.7, "resistivity_times_mean_free_path_along_worst_axis_1e-16_ohm_m2": 16.4}, "ground_state": {"method": "r²SCAN", "program": "dft", "energy_above_hull_meV_per_atom": 21, "magnetic_order": "none"}, "notes_on_the_results": {"notes": ["The plasma frequency is 3.92 eV at 10° from the normal to the ab plane, 3.85 along b and 3.16 at 10° from a, with a root mean square of 3.66. On their own k-mesh, these sums have 0.61 states per eV and atom at the Fermi level.", "The resistivity times λ is 12.7 × 10⁻¹⁶ Ω m² along b, 13.1 at 9° from the normal to the ab plane and 16.4 at 9° from a, with a harmonic mean of 13.9."]}, "run_times": {"this_property": ["r²SCAN single point with band energies, 17 runs (16 atoms, 192 k-points): from 30 s (bands at 600 k-points) to 3.7 min (bands at 686 k-points) on 16 vCPUs, summing to 21 min.", "BoltzTraP2, band interpolation and Boltzmann transport, 4 runs (16 atoms, 8 bands): from 4 s (100 irreducible k-points) to 14 s (1,801 irreducible k-points) on 4 vCPUs (AMD EPYC), summing to 28 s.", "BoltzTraP2, band interpolation and Boltzmann transport (16 atoms, 8 bands, 5,097 irreducible k-points): 54 s on 32 vCPUs (AMD EPYC).", "Together these used 6.2 vCPU-hours."]}}